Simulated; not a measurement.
{"series": "Pairs of a vacancy of N with a defect on a site of Al in wurtzite AlN, at the charge +2", "what_changes": "the partner", "about": "These values are gathered from the members' own records, and the series may have further members that aren't given here. A pair of members is compared in the methods that have both. The methods disagree on it if two put it in opposite orders, each by more than any stated margin, and it's otherwise too close to tell if one is within that margin. Signs are counted likewise. A percentage is null where the mean size is within the margin. Agreement between methods doesn't show that they're right.", "quantities": [{"quantity": "the relaxation volume with the Fermi level tied to the conduction band's edge, in Å³", "methods_and_checks": ["Plane-wave PAW DFT, from supercells' stresses, with each method on its own lattice. Against measurements, and as a share of their mean size, HSE06 missed the volumes of 12 dopants in Si, Ge, GaAs and diamond by 20% on average, the pressure shifts of 16 levels in Si, Ge, GaAs and InP by 19%, and the traceless dipoles of 6 defects in Si and diamond by 26%, with every clear sign right. Most of those levels' shifts are largely the band's own. No other host was checked, and so no oxide or nitride."], "members": [{"member": "Be on a site of Al", "HSE06": 17.2, "DD-r²SCAN": 17.1, "r²SCAN": 16.9}, {"member": "Ca on a site of Al", "HSE06": 27.2, "DD-r²SCAN": 26.9, "r²SCAN": 26.8}, {"member": "Ge on a site of Al", "HSE06": 15.9, "DD-r²SCAN": 15.9, "r²SCAN": 15.9}, {"member": "Mg on a site of Al", "HSE06": 25.2, "DD-r²SCAN": 25.0, "r²SCAN": 24.9}, {"member": "Zn on a site of Al", "HSE06": 24.3, "DD-r²SCAN": 24.1, "r²SCAN": 23.8}], "agreement": {"margin": 0.7, "all methods": {"on_each_member's_sign": {"agree": 5, "disagree": 0}, "on_each_pair's_order": {"agree": 10, "disagree": 0}}, "DD-r²SCAN against HSE06": {"on_each_member's_sign": {"agree": 5, "disagree": 0}, "on_each_pair's_order": {"agree": 10, "disagree": 0}, "mean_difference": -0.16, "mean_absolute_difference_as_percent_of_the_mean_size": 0.7, "mean_absolute_difference_in_changes_between_members_as_percent_of_their_mean_size": 2.3}, "r²SCAN against HSE06": {"on_each_member's_sign": {"agree": 5, "disagree": 0}, "on_each_pair's_order": {"agree": 10, "disagree": 0}, "mean_difference": -0.3, "mean_absolute_difference_as_percent_of_the_mean_size": 1.4, "mean_absolute_difference_in_changes_between_members_as_percent_of_their_mean_size": 3.6}}}]}